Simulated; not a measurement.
{"formula": "Cs2NaAg3F12", "space_group": "R-3", "property": "Bader charges", "method": {"name": "r²SCAN, with Bader's analysis of the density", "program": "our DFT code", "known_error": "In our tests on over 100 crystals, our DFT code's and VASP's mean charges of an element differed by 0.01 e in the median, and by about 0.3 e at most, in perchlorates, where our DFT code's match a calculation with all the electrons."}, "notes": ["A Bader charge is not an oxidation state: in a salt it's usually smaller, and in an alloy it also counts how the atoms share the space.", "Our own script averages the atoms' charges, and gives any maximum of the density on a bond between two like atoms of a non-metal or metalloid to those atoms.", "The remaining notes are on the crystal's structure and ground state.", "In our tests on oxides and fluorides of Cu or Ag that is beyond divalent, the gap in r²SCAN was typically 45 to 65% narrower than HSE06's, which may itself be too wide."], "structure": {"cell": {"a": 7.852, "c": 17.706}, "sites": [["Cs", "6c", 0, 0, 0.3686], ["Na", "3a", 0, 0, 0], ["Ag", "9d", 0.5, 0, 0.5], ["F", "18f", 0.0036, 0.2271, 0.9217], ["F", "18f", 0.0648, 0.8063, 0.2276]], "relaxed_in": "r²SCAN", "starting_structure": "a guess, made by putting other elements into another crystal's structure, and relaxing or resizing it with learned potentials"}, "values": {"mean_charges_e": {"Cs": 0.95, "Na": 0.91, "Ag": 1.52, "F": -0.62}, "mean_basin_volumes_Å3": {"Cs": 36.3, "Na": 7.8, "Ag": 14.5, "F": 15.7}}, "ground_state": {"method": "r²SCAN", "program": "our DFT code", "energy_above_hull_meV_per_atom": 4, "magnetic_order": "none"}, "run_times": {"this_property": ["Our DFT code, r²SCAN single point with Bader charges (18 atoms, 5×5×5 k-mesh): 29 s on 4 vCPUs (Intel Xeon)."]}}